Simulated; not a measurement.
{"formula": "Ba4LaRu3O12", "space_group": "Cm", "property": "Bader charges", "method": {"name": "r²SCAN, with Bader's analysis of the density", "program": "our DFT code", "known_error": "In our tests on over 100 crystals, our DFT code's and VASP's mean charges of an element differed by 0.01 e in the median, and by about 0.3 e at most, in perchlorates, where our DFT code's match a calculation with all the electrons."}, "notes": ["Sites are numbered by element in the order of the structure's list, and are given only where an element's atoms differ by 0.05 e or more.", "A Bader charge is not an oxidation state: in a salt it's usually smaller, and in an alloy it also counts how the atoms share the space.", "Our own script averages the atoms' charges, and gives any maximum of the density on a bond between two like atoms of a non-metal or metalloid to those atoms.", "The remaining notes are on the crystal's structure and ground state.", "The crystal's structure is within 0.1 Å of space group C2/m.", "r²SCAN can choose the wrong magnetic order, or give one to a crystal that really has none."], "caution": "The crystal's structure or ground state is in some doubt; see the notes after the results.", "structure": {"cell": {"a": 10.336, "b": 5.917, "c": 10.476, "beta": 107.95}, "sites": [["Ba", "2a", 0, 0, 0], ["Ba", "2a", 0.1516, 0, 0.4366], ["Ba", "2a", 0.4089, 0, 0.2294], ["Ba", "2a", 0.5641, 0, 0.6689], ["La", "2a", 0.2819, 0, 0.8345], ["Ru", "2a", 0.6879, 0, 0.0814], ["Ru", "2a", 0.7809, 0, 0.333], ["Ru", "2a", 0.8761, 0, 0.5871], ["O", "2a", 0.0688, 0, 0.6703], ["O", "2a", 0.4951, 0, 0.9989], ["O", "2a", 0.6772, 0, 0.4716], ["O", "2a", 0.8869, 0, 0.1966], ["O", "4b", 0.1625, 0.2635, 0.2163], ["O", "4b", 0.217, 0.2687, 0.9659], ["O", "4b", 0.3473, 0.2685, 0.7018], ["O", "4b", 0.402, 0.2685, 0.4513]], "relaxed_in": "r²SCAN", "starting_structure": "a guess, made by putting other elements into another crystal's structure, and relaxing or resizing it with learned potentials"}, "values": {"mean_charges_e": {"Ba": 1.62, "La": 2.1, "Ru": 1.84, "O": -1.18}, "charges_of_unlike_sites_e": {"Ru1": 1.93, "Ru2": 1.64, "Ru3": 1.96}, "mean_basin_volumes_Å3": {"Ba": 23.6, "La": 17.5, "Ru": 10.1, "O": 13.5}}, "ground_state": {"method": "r²SCAN", "program": "our DFT code", "energy_above_hull_meV_per_atom": 5, "magnetic_order": "antiferromagnetic", "kind_of_order_is_decided_in_this_method": false}, "notes_on_the_results": {"notes": ["The remaining notes are on the crystal's structure and ground state.", "The crystal's relaxation began in space group R-3m with 20 atoms in the primitive cell, and didn't keep that symmetry.", "The magnetic order is undecided, since the lowest states are too close to rank with confidence.", "The gap depends on the order: in r²SCAN and on the same k-points, another state, with a net moment of 1.0 μB per formula unit, has a gap that is 0.07 eV narrower.", "Without a U, the gap in r²SCAN of a compound with moments on an open d shell can be several times too narrow.", "The ground state leaves out spin–orbit coupling, which is strong on Ru, and can change or remove the moments, and with them the order and any gap."]}, "run_times": {"this_property": ["Our DFT code, r²SCAN single point with Bader charges (40 atoms, 72 k-points, spin-polarised): 1.8 min on 16 vCPUs (AMD EPYC)."]}}